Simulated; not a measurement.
{"formula": "NaSi3As3", "space_group": "Pbam", "property": "effective masses", "method": {"name": "r²SCAN without spin–orbit coupling or phonons, as the bare bands' conductivity masses, averaged over each edge's carriers at 300 K", "program": "The DFT code and BoltzTraP2 26.3.1", "known_error": "In our tests against HSE06 with spin–orbit coupling, r²SCAN's mean masses were 8% off for the electrons of 12 semiconductors and 13% off for the holes of nine, which were mostly too light."}, "notes": ["A carrier's mass is the harmonic mean over directions.", "The distance to the next band is the least at one k-point, among the states within 0.1 eV of the edge.", "Coordinates of k are in the reciprocal axes of the conventional cell.", "The remaining notes are on the crystal's structure and ground state.", "The gap in r²SCAN is typically 20 to 30% too narrow, by our tests."], "values": {"electron_mass_mₑ": 0.59, "electron_masses_by_direction_mₑ": {"along c": 0.28, "along a": 1.1, "along b": 1.7}, "electron_density_of_states_mass_mₑ": 1.8, "effective_density_of_conduction_states_at_300_K_per_cm3": 6e+19, "conduction_bottom_at": "near k = (0.39, 0, 0.5)", "distance_to_the_next_conduction_band_eV": 0.0, "hole_mass_mₑ": 1.3, "hole_masses_by_direction_mₑ": {"along b": 0.64, "along c": 2.3, "along a": 4.2}, "hole_density_of_states_mass_mₑ": 2.4, "effective_density_of_valence_states_at_300_K_per_cm3": 9.5e+19, "valence_top_at": "Γ", "distance_to_the_next_valence_band_eV": 0.0}, "structure": {"cell": {"a": 10.065, "b": 18.033, "c": 3.647}, "sites": [["Na", "4g", 0.1648, 0.2031, 0], ["Si", "4g", 0.1119, 0.985, 0], ["Si", "4g", 0.1741, 0.8601, 0], ["Si", "4h", 0.0947, 0.4633, 0.5], ["As", "4g", 0.0883, 0.3799, 0], ["As", "4h", 0.1062, 0.7879, 0.5], ["As", "4h", 0.217, 0.0462, 0.5]], "relaxed_in": "r²SCAN", "starting_structure": "a guess, made by putting other elements into another crystal's structure, and relaxing or resizing it with learned potentials"}, "ground_state": {"method": "r²SCAN", "program": "dft", "energy_above_hull_meV_per_atom": 0, "magnetic_order": "none"}, "run_times": {"this_property": ["r²SCAN single point with band energies, 6 runs (28 atoms, 16 k-points): from 19 s (bands at 28 k-points) to 90 s (bands at 320 k-points) on 16 vCPUs (Intel Xeon), summing to 5.8 min.", "r²SCAN single point with band energies (28 atoms, 16 k-points, bands at 1 k-point): 26 s on 4 vCPUs (Intel Xeon).", "BoltzTraP2, band interpolation and Boltzmann transport (28 atoms, 10 bands, 651 irreducible k-points): 9 s on 4 vCPUs (AMD EPYC).", "Together these used 95 vCPU-minutes."]}}